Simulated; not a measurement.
{"material": "P4/mmm TiAlN₂(001) [rock salt (100)] on Imm2 SrSi₆N₈(100)", "family": "metals on semiconductors and insulators", "design": {"substrate": "SrSi6N8", "film": "TiAlN2", "fit": 1}, "method": "One abrupt interface between two stoichiometric slabs in vacuum, at 0 K, with the film strained to the substrate. Indices are on the axes of each space group's standard setting. Each crystal was relaxed beforehand in r²SCAN+rVV10 in VASP. The learned potential PET-MAD ranked its faces and endings, and with D3 chose the arrangement, and but for magnetic metals and some other magnets set the film's thinning and inner displacements and each slab's far face, which DFT holds as they are. r²SCAN+rVV10 in our DFT code (PAW, 480 eV, dipole correction) relaxed up to 6 Å on each side of the interface, and the same atoms of each slab alone, for up to three pairs of endings. The values are those of the pair with the highest work of separation less the cost of its two cuts, which is the potential's less what the bare slabs gain in DFT. Band edges are those of the unstrained bulk crystals in HSE06, plus any spin–orbit shift from r²SCAN in VASP, lined up by the atoms' potentials in each slab's middle, and followed to the interface along any field there.", "check_against_measurements": {"summary": "The barriers were compared with published measurements on 249 pairs, whatever face was measured and with a pair's two barriers related by its measured gap, and were 0.45 eV off for electrons and 0.53 for holes (root mean square), with the largest misses on wide gaps. Their differences between two substrates under one metal beat predicting none, though for electrons only narrowly without the gaps of over 5 eV, but those between two metals on one substrate didn't: they were 0.44 eV off against 0.38, though 70% of those measured at 0.2 eV or more had the right sign. The works were compared with those of 62 pairs, mostly from liquid drops on ceramics or glass and then raised by 28% (the median by which the solid metals' calculated surface energies exceed their liquids' measured surface tensions), and were 0.76 J/m² too high on average, most of all on nitrides, SiC and diamond, and their differences were worse than predicting none (1.04 against 0.54 J/m²). The dipole is unchecked. Where two metals' barriers were calculated to differ by 0.65 eV or more, the measured difference was typically a third of that, so a ranking of metals is the calculation's, and may not hold in real contacts. The 25 electron barriers that were calculated at 0.6 eV or less, with 1.5 eV or more for holes, were 0.5 eV too low on average. About a fifth of the library was added after this comparison: most of its magnets, ordered alloys and semimetals, every crystal of over 24 atoms, and those with Pr, Nd or a noble gas. Eleven electron barriers with those metals, seven of them Cr's, were then 0.77 eV off, or 0.43 without Cr on BN, which was 2.2 eV too low. Three more were stopped unfinished.", "properties": {"electron barrier": {"bar": "missed, with an error in a change of substrate of 0.63 eV, against a bar of 0.40 and 1.31 for predicting no change", "least_change_taken_as_resolved": "0.65 eV"}, "hole barrier": {"bar": "missed, with an error in a change of substrate of 0.80 eV, against a bar of 0.40 and 1.71 for predicting no change", "least_change_taken_as_resolved": "0.8 eV"}}, "failed": {"a barrier's change between two metals on one substrate": "an error of 0.44 eV, against a bar of 0.40 and 0.38 for predicting no change", "work of separation": "an error in a change of 1.04 J/m², against a bar of 0.45 and 0.54 for predicting no change"}}, "known_limit": "Against measurements of liquid metals on crystals with a gap, this method's works of separation did worse than predicting no change. They are those of ideal, clean faces, and can be many times the measured ones, above all on diamond, SiC and nitrides. Our DFT code often warns that a k-mesh, which is shifted off Γ, lacks the crystal's symmetry. For 107 bulk crystals with that warning, the HSE06 gaps were within 0.1 eV of VASP's. Its effect on the slabs is untested.", "warnings": ["Under this face, TiAlN₂'s ordered cell has planes with unlike shares of Al and Ti, where a random alloy's are alike. So its bare levels and the values belong to this ordering and ending, and needn't be the alloy's.", "TiAlN₂ is a small ordered cell, which stands for a crystal whose mixed atoms are usually disordered.", "Nothing tests how far the two crystals would react in time, or whether this interface could be grown. Other faces, endings or oxygen contents can give very different values."], "caution": "Some of these results are doubtful; see the notes after them.", "substrate": {"formula": "SrSi6N8", "space_group": "Imm2", "lattice_lengths_A": [7.863, 9.268, 4.807], "face": "(100)", "cells_in_the_ending": 1, "outer_planes_before_relaxing": "N, Si₂N₂ at 0.8 Å, SrSi₂N₂ at 2.3 Å (the cut goes through a plane of Si₂N₃, and leaves it partly filled, with N)", "on_the_relaxed_bare_face": "each element's outermost atom lies at a depth of 0.0 Å for N, 0.8 Å for Si and 2.4 Å for Sr", "hse06_gap_eV": 4.44, "r2scan_rvv10_gap_without_spin_orbit_coupling_eV": 3.67, "spin_orbit_coupling_included": true, "bare_ionisation_energy_eV": 7.42, "bare_electron_affinity_eV": 2.98}, "film": {"formula": "TiAlN2", "space_group": "P4/mmm", "lattice_lengths_A": [2.923, 2.923, 4.207], "face": "(001)", "cells_in_the_ending": 1, "outer_planes_before_relaxing": "AlN, TiN at 2.1 Å", "on_the_relaxed_bare_face": "each element's outermost atom lies at a depth of 0.0 Å for N, 0.1 Å for Al and 2.1 Å for Ti", "note": "The lattice lengths are the unstrained crystal's, and the bare levels the strained film's.", "bare_work_function_eV": 2.74}, "fit": "10 cells of TiAlN₂(001) on 2 of SrSi₆N₈(100), with [3-10] along [010], in 89.1 Å² and 270 atoms; the film is strained by +4.0% and +0.3% in the plane and −1.1% along its normal", "values": {"electron_barrier_eV": 1.8, "hole_barrier_eV": 2.64, "work_of_separation_J_per_m2": 2.53, "shortest_distance_across_A": 1.76, "interface_dipole_eV": -2.04}, "standard_errors": {}, "definitions": {"electron_barrier_eV": "The substrate's conduction edge less the Fermi level.", "hole_barrier_eV": "The Fermi level less the substrate's valence edge.", "work_of_separation_J_per_m2": "The energy to part the interface into two relaxed slabs, with the film still strained.", "shortest_distance_across_A": "The shortest distance between an atom of the substrate and one of the film.", "interface_dipole_eV": "How far joining raises the film's levels against the substrate's, from where a common vacuum level puts them."}, "search": ["the learned potential PET-MAD, with D3's dispersion, relaxed 32 placings of 2 pairs of endings, and has a work of separation of 2.40 J/m² for this one", "SrSi₆N₈ ends, before relaxing and in one cell of its face, in N, Si₂N₂ at 0.8 Å, SrSi₂N₂ at 2.3 Å (the cut goes through a plane of Si₂N₃, and leaves it partly filled, with N)", "TiAlN₂ ends, before relaxing and in one cell of its face, in AlN, TiN at 2.1 Å", "TiAlN₂'s indices are on its ordered cell's axes, and its (001) is the (100) face of its parent rock salt"], "other_endings": ["in the same DFT with TiAlN₂ ending in TiN, AlN at 2.1 Å, which ranks 0.48 J/m² behind: electron barrier 1.58 eV, hole barrier 2.86 eV, dipole −2.79 eV and work of separation 2.05 J/m², with a bare work function of 1.76 eV for TiAlN₂ and Ti–N nearest across (its joined cell's furthest atom, of Ti, moved 0.58 Å)"], "bonding": "shortest distance across 1.76 Å (N–Si, the film's atom first); contacts within 1.17 times their covalent radii and 0.7 Å of both atoms' shortest: N–Si 2.2 per nm² at 1.76–1.79 Å, Al–N 6.7 per nm² at 1.82–1.97 Å, Al–Si 2.2 per nm² at 2.41–2.44 Å", "structure": {"cell_A": [[0.0, 9.268, 0.0], [-9.613, 0.0, 0.0], [0.0, 0.0, 46.08]], "symbols": "N Si Si N N Sr Si Si N N N N Si Si N N Si Si N N Sr Si Si N N N N Si Si N N Si Si N N Sr Si Si N N N N Si Si N N Si Si N N Sr Si Si N N N N Si Si N N Si Si N N Sr Si Si N N N N Si Si N N Si Si N N Sr Si Si N N N N Si Si N N Si Si N N Sr Si Si N N N N Si Si N N Si Si N N Sr Si Si N N N N Si Si N N Si Si N N Sr Si Si N N N N Si Si N N Si Si N N Sr Si Si N N N N Si Si N Ti N Al N Ti N Al N Ti N Al N Ti N Al N Ti N Al N Ti N Al N Ti N Al N Ti N Al N Ti N Al N Ti N Al N Ti N Al N Ti N Al N Ti N Al N Ti N Al N Ti N Al N Ti N Al N Ti N Al N Ti N Al N Ti N Al N Ti N Al N Ti N Al N Ti N Al N Ti N Al N Ti N Al N Ti N Al N Ti N Al N Ti N Al N Ti N Al N Ti N Al N Ti N Al N", "substrate_atoms": 150, "positions_from_the_learned_potential_A": [[-4.46, 4.64, 7.06], [-0.22, 3.32, 7.85], [-0.22, 5.95, 7.85], [-1.66, 2.55, 7.87], [-1.66, 6.73, 7.87], [-0.06, 9.26, 9.51], [-2.43, 5.91, 9.15], [-2.43, 3.36, 9.15], [-4.11, 6.42, 9.24], [-4.11, 2.85, 9.24], [-1.75, 6.45, 10.7], [-1.75, 2.81, 10.69], [-0.04, 6.13, 10.84], [-0.04, 3.14, 10.84], [-2.19, 9.27, 10.87], [-4.5, 4.63, 11.5], [-2.46, 7.76, 11.59], [-2.46, 1.51, 11.59], [-4.17, 7.45, 11.75], [-4.17, 1.81, 11.75], [-2.4, 4.63, 13.18], [-0.09, 1.18, 13.18], [-0.09, 8.09, 13.18], [-1.75, 1.7, 13.18], [-1.75, 7.57, 13.18], [-4.16, 1.83, 14.62], [-4.16, 7.44, 14.62], [-2.46, 1.49, 14.78], [-2.46, 7.78, 14.78], [-4.54, 4.63, 14.82], [-2.14, 0.0, 15.48], [-0.05, 3.15, 15.52], [-0.05, 6.12, 15.52], [-1.76, 2.81, 15.68], [-1.76, 6.46, 15.68], [-0.0, 0.0, 17.12], [-2.49, 5.81, 17.12], [-2.49, 3.46, 17.12], [-4.16, 6.34, 17.12], [-4.16, 2.93, 17.12], [-1.76, 6.46, 18.55], [-1.76, 2.81, 18.55], [-0.05, 6.12, 18.72], [-0.05, 3.15, 18.72], [-2.14, 0.0, 18.75], [-4.54, 4.63, 19.41], [-2.46, 7.78, 19.45], [-2.46, 1.49, 19.45], [-4.16, 7.44, 19.62], [-4.16, 1.83, 19.62], [-2.4, 4.63, 21.05], [-0.09, 1.18, 21.05], [-0.09, 8.09, 21.05], [-1.75, 1.7, 21.05], [-1.75, 7.57, 21.05], [-4.17, 1.83, 22.48], [-4.16, 7.46, 22.48], [-2.46, 1.5, 22.65], [-2.45, 7.76, 22.64], [-4.48, 4.67, 22.78], [-2.16, 9.27, 23.36], [-0.07, 3.11, 23.43], [-0.01, 6.11, 23.44], [-1.76, 2.76, 23.6], [-1.72, 6.47, 23.54], [-9.46, 9.23, 24.51], [-2.49, 5.79, 24.96], [-2.52, 3.44, 25.04], [-4.07, 6.54, 25.01], [-4.15, 2.81, 24.98], [-1.66, 6.21, 26.36], [-1.71, 2.99, 26.5], [-9.59, 5.98, 26.59], [-0.01, 2.95, 26.59], [-5.12, 4.72, 26.85], [-9.26, 4.64, 7.06], [-5.03, 3.32, 7.85], [-5.03, 5.95, 7.85], [-6.46, 2.55, 7.87], [-6.46, 6.73, 7.87], [-4.87, 9.26, 9.51], [-7.24, 5.91, 9.15], [-7.24, 3.36, 9.15], [-8.91, 6.42, 9.24], [-8.91, 2.85, 9.24], [-6.56, 6.45, 10.7], [-6.56, 2.81, 10.69], [-4.85, 6.13, 10.84], [-4.85, 3.14, 10.84], [-7.0, 9.27, 10.87], [-9.31, 4.63, 11.5], [-7.26, 7.76, 11.59], [-7.26, 1.51, 11.59], [-8.97, 7.45, 11.75], [-8.97, 1.81, 11.75], [-7.21, 4.63, 13.18], [-4.9, 1.18, 13.18], [-4.9, 8.09, 13.18], [-6.56, 1.7, 13.18], [-6.56, 7.57, 13.18], [-8.97, 1.83, 14.62], [-8.97, 7.44, 14.62], [-7.26, 1.49, 14.78], [-7.26, 7.78, 14.78], [-9.35, 4.63, 14.82], [-6.94, 0.0, 15.48], [-4.86, 3.15, 15.52], [-4.86, 6.12, 15.52], [-6.56, 2.81, 15.68], [-6.56, 6.46, 15.68], [-4.81, 0.0, 17.12], [-7.3, 5.81, 17.12], [-7.3, 3.46, 17.12], [-8.96, 6.34, 17.12], [-8.96, 2.93, 17.12], [-6.56, 6.46, 18.55], [-6.56, 2.81, 18.55], [-4.86, 6.12, 18.72], [-4.86, 3.15, 18.72], [-6.94, 0.0, 18.75], [-9.35, 4.63, 19.41], [-7.26, 7.78, 19.45], [-7.26, 1.49, 19.45], [-8.97, 7.44, 19.62], [-8.97, 1.83, 19.62], [-7.21, 4.63, 21.05], [-4.9, 1.18, 21.05], [-4.9, 8.09, 21.05], [-6.56, 1.7, 21.05], [-6.56, 7.57, 21.05], [-8.98, 1.82, 22.47], [-8.96, 7.43, 22.49], [-7.27, 1.54, 22.63], [-7.25, 7.77, 22.63], [-9.31, 4.61, 22.8], [-7.02, 0.02, 23.33], [-4.86, 3.17, 23.4], [-4.83, 6.17, 23.43], [-6.58, 2.87, 23.51], [-6.53, 6.51, 23.59], [-4.87, 0.06, 24.64], [-7.21, 5.99, 25.13], [-7.33, 3.39, 25.05], [-8.9, 6.46, 25.03], [-8.97, 2.71, 24.98], [-6.43, 7.13, 26.33], [-6.6, 2.31, 26.21], [-4.89, 6.36, 26.54], [-5.03, 3.03, 26.48], [-8.87, 4.43, 27.02], [-1.68, 7.79, 38.99], [-3.61, 8.71, 39.02], [-3.6, 8.71, 37.01], [-1.68, 7.79, 37.01], [-1.68, 7.79, 34.95], [-3.6, 8.72, 34.95], [-3.61, 8.75, 32.88], [-1.67, 7.82, 32.9], [-1.69, 7.77, 30.81], [-3.62, 8.7, 30.76], [-3.49, 8.74, 28.72], [-1.59, 7.97, 28.78], [-8.41, 8.71, 38.99], [-0.72, 0.37, 39.02], [-0.72, 0.37, 37.01], [-8.41, 8.72, 37.01], [-8.41, 8.72, 34.95], [-0.72, 0.37, 34.95], [-0.71, 0.35, 32.87], [-8.44, 8.71, 32.91], [-8.34, 8.75, 30.74], [-0.68, 0.42, 30.79], [-0.61, 0.42, 28.73], [-8.39, 8.64, 28.77], [-5.53, 0.37, 38.99], [-7.45, 1.3, 39.02], [-7.45, 1.3, 37.01], [-5.53, 0.37, 37.01], [-5.52, 0.37, 34.95], [-7.45, 1.3, 34.95], [-7.42, 1.29, 32.91], [-5.51, 0.37, 32.91], [-5.6, 0.33, 30.68], [-7.46, 1.3, 30.96], [-7.17, 1.65, 27.89], [-5.61, 0.33, 28.61], [-0.72, 5.01, 38.99], [-2.65, 5.93, 39.02], [-2.64, 5.93, 37.01], [-0.72, 5.01, 37.01], [-0.72, 5.01, 34.95], [-2.64, 5.93, 34.95], [-2.59, 5.93, 32.92], [-0.7, 5.02, 32.92], [-0.82, 4.98, 30.65], [-2.68, 5.97, 31.0], [-2.33, 6.34, 28.04], [-1.24, 4.97, 28.85], [-7.45, 5.93, 38.99], [-9.37, 6.86, 39.02], [-9.37, 6.86, 37.01], [-7.45, 5.93, 37.01], [-7.45, 5.93, 34.95], [-9.37, 6.86, 34.95], [-9.37, 6.85, 32.85], [-7.47, 5.92, 32.91], [-7.39, 6.0, 30.79], [-9.38, 6.85, 30.79], [-9.43, 7.09, 28.71], [-7.09, 5.98, 28.87], [-4.57, 6.86, 38.99], [-6.49, 7.79, 39.02], [-6.48, 7.79, 37.01], [-4.57, 6.86, 37.01], [-4.56, 6.86, 34.95], [-6.49, 7.79, 34.95], [-6.5, 7.81, 32.91], [-4.56, 6.89, 32.91], [-4.56, 6.85, 30.93], [-6.47, 7.8, 30.97], [-6.8, 7.78, 28.1], [-4.11, 7.02, 28.01], [-9.38, 2.22, 38.99], [-1.68, 3.15, 39.02], [-1.68, 3.15, 37.01], [-9.37, 2.23, 37.01], [-9.37, 2.23, 34.95], [-1.68, 3.15, 34.95], [-1.7, 3.17, 32.9], [-9.37, 2.24, 32.89], [-9.35, 2.25, 30.91], [-1.69, 3.13, 30.96], [-2.15, 3.32, 28.27], [-9.17, 1.83, 27.89], [-6.49, 3.15, 38.99], [-8.41, 4.08, 39.02], [-8.41, 4.08, 37.01], [-6.49, 3.15, 37.01], [-6.49, 3.15, 34.95], [-8.41, 4.08, 34.95], [-8.43, 4.13, 32.88], [-6.52, 3.16, 32.92], [-6.5, 3.09, 30.83], [-8.44, 4.1, 30.72], [-8.06, 4.35, 28.64], [-6.55, 3.18, 28.87], [-3.61, 4.08, 38.99], [-5.53, 5.01, 39.02], [-5.52, 5.01, 37.01], [-3.6, 4.08, 37.01], [-3.6, 4.08, 34.95], [-5.52, 5.01, 34.95], [-5.53, 4.97, 32.9], [-3.62, 4.06, 32.95], [-3.6, 4.1, 30.82], [-5.5, 5.0, 30.91], [-5.45, 4.77, 28.69], [-3.74, 3.91, 28.95], [-2.65, 1.3, 38.99], [-4.57, 2.23, 39.02], [-4.56, 2.23, 37.01], [-2.64, 1.3, 37.01], [-2.64, 1.3, 34.95], [-4.56, 2.23, 34.95], [-4.56, 2.19, 32.88], [-2.64, 1.27, 32.9], [-2.63, 1.35, 30.77], [-4.59, 2.17, 30.89], [-4.5, 2.1, 28.66], [-2.65, 1.29, 28.77]], "relaxed_positions_A": [[-4.46, 4.64, 7.06], [-0.22, 3.32, 7.85], [-0.22, 5.95, 7.85], [-1.66, 2.55, 7.87], [-1.66, 6.73, 7.87], [-0.06, 9.26, 9.51], [-2.43, 5.91, 9.15], [-2.43, 3.36, 9.15], [-4.11, 6.42, 9.24], [-4.11, 2.85, 9.24], [-1.75, 6.45, 10.7], [-1.75, 2.81, 10.69], [-0.04, 6.13, 10.84], [-0.04, 3.14, 10.84], [-2.19, 9.27, 10.87], [-4.5, 4.63, 11.5], [-2.46, 7.76, 11.59], [-2.46, 1.51, 11.59], [-4.17, 7.45, 11.75], [-4.17, 1.81, 11.75], [-2.4, 4.63, 13.18], [-0.09, 1.18, 13.18], [-0.09, 8.09, 13.18], [-1.75, 1.7, 13.18], [-1.75, 7.57, 13.18], [-4.16, 1.83, 14.62], [-4.16, 7.44, 14.62], [-2.46, 1.49, 14.78], [-2.46, 7.78, 14.78], [-4.54, 4.63, 14.82], [-2.14, 0.0, 15.48], [-0.05, 3.15, 15.52], [-0.05, 6.12, 15.52], [-1.76, 2.81, 15.68], [-1.76, 6.46, 15.68], [-0.0, 0.0, 17.12], [-2.49, 5.81, 17.12], [-2.49, 3.46, 17.12], [-4.16, 6.34, 17.12], [-4.16, 2.93, 17.12], [-1.76, 6.46, 18.55], [-1.76, 2.81, 18.55], [-0.05, 6.12, 18.72], [-0.05, 3.15, 18.72], [-2.14, 0.0, 18.75], [-4.54, 4.63, 19.41], [-2.46, 7.78, 19.45], [-2.46, 1.49, 19.45], [-4.16, 7.44, 19.62], [-4.16, 1.83, 19.62], [-2.4, 4.63, 21.05], [-0.09, 1.18, 21.05], [-0.09, 8.09, 21.05], [-1.75, 1.7, 21.05], [-1.75, 7.57, 21.05], [-4.17, 1.83, 22.47], [-4.15, 7.46, 22.47], [-2.47, 1.5, 22.66], [-2.44, 7.77, 22.66], [-4.49, 4.66, 22.74], [-2.14, 9.27, 23.37], [-0.07, 3.13, 23.42], [-0.0, 6.12, 23.44], [-1.77, 2.79, 23.57], [-1.71, 6.47, 23.53], [-9.47, 9.24, 24.64], [-2.47, 5.8, 24.94], [-2.55, 3.46, 25.0], [-4.06, 6.53, 24.97], [-4.17, 2.81, 24.95], [-1.64, 6.26, 26.33], [-1.76, 3.03, 26.47], [-9.57, 6.02, 26.62], [-0.06, 3.0, 26.6], [-5.12, 4.7, 26.81], [-9.26, 4.64, 7.06], [-5.03, 3.32, 7.85], [-5.03, 5.95, 7.85], [-6.46, 2.55, 7.87], [-6.46, 6.73, 7.87], [-4.87, 9.26, 9.51], [-7.24, 5.91, 9.15], [-7.24, 3.36, 9.15], [-8.91, 6.42, 9.24], [-8.91, 2.85, 9.24], [-6.56, 6.45, 10.7], [-6.56, 2.81, 10.69], [-4.85, 6.13, 10.84], [-4.85, 3.14, 10.84], [-7.0, 9.27, 10.87], [-9.31, 4.63, 11.5], [-7.26, 7.76, 11.59], [-7.26, 1.51, 11.59], [-8.97, 7.45, 11.75], [-8.97, 1.81, 11.75], [-7.21, 4.63, 13.18], [-4.9, 1.18, 13.18], [-4.9, 8.09, 13.18], [-6.56, 1.7, 13.18], [-6.56, 7.57, 13.18], [-8.97, 1.83, 14.62], [-8.97, 7.44, 14.62], [-7.26, 1.49, 14.78], [-7.26, 7.78, 14.78], [-9.35, 4.63, 14.82], [-6.94, 0.0, 15.48], [-4.86, 3.15, 15.52], [-4.86, 6.12, 15.52], [-6.56, 2.81, 15.68], [-6.56, 6.46, 15.68], [-4.81, 0.0, 17.12], [-7.3, 5.81, 17.12], [-7.3, 3.46, 17.12], [-8.96, 6.34, 17.12], [-8.96, 2.93, 17.12], [-6.56, 6.46, 18.55], [-6.56, 2.81, 18.55], [-4.86, 6.12, 18.72], [-4.86, 3.15, 18.72], [-6.94, 0.0, 18.75], [-9.35, 4.63, 19.41], [-7.26, 7.78, 19.45], [-7.26, 1.49, 19.45], [-8.97, 7.44, 19.62], [-8.97, 1.83, 19.62], [-7.21, 4.63, 21.05], [-4.9, 1.18, 21.05], [-4.9, 8.09, 21.05], [-6.56, 1.7, 21.05], [-6.56, 7.57, 21.05], [-8.98, 1.82, 22.48], [-8.95, 7.44, 22.49], [-7.27, 1.54, 22.64], [-7.25, 7.77, 22.65], [-9.31, 4.62, 22.76], [-7.0, 0.02, 23.35], [-4.88, 3.16, 23.39], [-4.83, 6.16, 23.41], [-6.6, 2.88, 23.51], [-6.53, 6.48, 23.57], [-4.91, 0.05, 24.77], [-7.2, 5.98, 25.13], [-7.34, 3.36, 25.07], [-8.88, 6.44, 25.03], [-9.01, 2.78, 24.99], [-6.4, 7.11, 26.3], [-6.64, 2.26, 26.23], [-4.86, 6.33, 26.51], [-5.04, 2.98, 26.48], [-8.92, 4.46, 27.09], [-1.68, 7.84, 39.03], [-3.61, 8.77, 39.07], [-3.6, 8.77, 37.05], [-1.68, 7.84, 37.05], [-1.68, 7.84, 35.0], [-3.6, 8.77, 35.0], [-3.61, 8.8, 32.91], [-1.64, 7.88, 32.9], [-1.7, 7.83, 30.8], [-3.6, 8.74, 30.77], [-3.61, 8.81, 28.73], [-1.57, 8.09, 28.71], [-8.41, 8.77, 39.03], [-0.72, 0.43, 39.07], [-0.72, 0.43, 37.05], [-8.41, 8.77, 37.05], [-8.41, 8.77, 35.0], [-0.72, 0.43, 35.0], [-0.7, 0.4, 32.9], [-8.44, 8.77, 32.91], [-8.29, 8.86, 30.67], [-0.68, 0.5, 30.76], [-0.92, 0.64, 28.7], [-8.13, 8.77, 28.69], [-5.53, 0.43, 39.03], [-7.45, 1.35, 39.07], [-7.45, 1.35, 37.05], [-5.53, 0.43, 37.05], [-5.52, 0.43, 35.0], [-7.45, 1.36, 35.0], [-7.44, 1.35, 32.96], [-5.51, 0.42, 32.94], [-5.61, 0.37, 30.75], [-7.44, 1.37, 31.0], [-7.33, 1.54, 27.93], [-5.45, 0.3, 28.65], [-0.72, 5.06, 39.03], [-2.65, 5.99, 39.07], [-2.64, 5.99, 37.05], [-0.72, 5.06, 37.05], [-0.72, 5.06, 35.0], [-2.64, 5.99, 35.0], [-2.58, 5.99, 32.96], [-0.69, 5.09, 32.92], [-0.87, 5.04, 30.59], [-2.67, 6.04, 31.03], [-2.3, 6.45, 28.01], [-1.4, 4.98, 28.84], [-7.45, 5.99, 39.03], [-9.37, 6.92, 39.07], [-9.37, 6.92, 37.05], [-7.45, 5.99, 37.05], [-7.45, 5.99, 35.0], [-9.37, 6.92, 35.0], [-9.36, 6.92, 32.84], [-7.48, 5.98, 32.92], [-7.37, 6.09, 30.77], [-9.35, 6.93, 30.7], [-9.37, 7.35, 28.65], [-6.98, 5.97, 28.87], [-4.57, 6.91, 39.03], [-6.49, 7.84, 39.07], [-6.48, 7.84, 37.05], [-4.57, 6.92, 37.05], [-4.56, 6.92, 35.0], [-6.49, 7.84, 35.0], [-6.52, 7.86, 32.95], [-4.54, 6.94, 32.94], [-4.52, 6.87, 30.98], [-6.45, 7.83, 31.02], [-6.62, 7.76, 28.11], [-4.1, 7.07, 27.95], [-9.38, 2.28, 39.03], [-1.68, 3.21, 39.07], [-1.68, 3.21, 37.05], [-9.37, 2.28, 37.05], [-9.37, 2.28, 35.0], [-1.68, 3.21, 35.0], [-1.68, 3.24, 32.94], [-9.37, 2.3, 32.91], [-9.34, 2.3, 30.92], [-1.68, 3.2, 31.01], [-2.3, 3.38, 28.21], [-9.29, 1.81, 27.84], [-6.49, 3.21, 39.03], [-8.41, 4.13, 39.07], [-8.41, 4.13, 37.05], [-6.49, 3.21, 37.05], [-6.49, 3.21, 35.0], [-8.41, 4.14, 35.0], [-8.44, 4.2, 32.89], [-6.53, 3.22, 32.95], [-6.49, 3.1, 30.84], [-8.46, 4.17, 30.69], [-8.05, 4.38, 28.69], [-6.62, 3.12, 28.87], [-3.61, 4.13, 39.03], [-5.53, 5.06, 39.07], [-5.52, 5.06, 37.05], [-3.6, 4.14, 37.05], [-3.6, 4.14, 35.0], [-5.52, 5.06, 35.0], [-5.53, 5.0, 32.93], [-3.62, 4.1, 32.97], [-3.58, 4.19, 30.82], [-5.51, 5.04, 30.98], [-5.49, 4.73, 28.64], [-3.87, 3.9, 29.0], [-2.65, 1.35, 39.03], [-4.57, 2.28, 39.07], [-4.56, 2.28, 37.05], [-2.64, 1.36, 37.05], [-2.64, 1.36, 35.0], [-4.56, 2.28, 35.0], [-4.56, 2.25, 32.91], [-2.64, 1.31, 32.93], [-2.63, 1.44, 30.84], [-4.59, 2.21, 30.94], [-4.56, 2.09, 28.67], [-2.67, 1.38, 28.77]], "largest_force_eV_per_A": 0.175}, "notes_on_the_results": {"warnings": ["SrSi₆N₈'s bare levels, and so the dipole, are those of its partly filled plane, and may be far from a real surface's. So may the line-up, where the crystals hardly bond.", "The crystals have begun to react or mix, and the values include that. These atoms have lost at least half of their shortest bonds to their own crystal, and are bonded to the other: 1 N of TiAlN₂ (from Al to Si)."]}, "run_times": ["structure search with the learned potential PET-MAD and D3 (270 atoms): 635 s on 16 vCPUs (Intel Xeon).", "r²SCAN+rVV10 potentials and edges of a bulk crystal in our DFT code (15 atoms): 15 s on 16 vCPUs (Intel Xeon).", "HSE06 band edges of a bulk crystal in our DFT code (15 atoms): 12 s on 16 vCPUs (AMD EPYC).", "r²SCAN+rVV10 relaxation of a slab in our DFT code, 5 runs (120 to 270 atoms): 94 to 2,485 s each on 16 vCPUs (AMD EPYC, Intel Xeon).", "r²SCAN+rVV10 single point of a slab in our DFT code, 2 runs (270 atoms): 253 to 261 s each on 60 vCPUs (AMD EPYC).", "r²SCAN+rVV10 single point of a slab in our DFT code, 3 runs (120 to 150 atoms): 82 to 102 s each on 16 vCPUs (AMD EPYC)."]}